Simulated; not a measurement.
{"series": "Cl in conducting borides, oxides and phosphides, at vacancies", "what_changes": "the host", "about": "These values are gathered from the members' own records, and the series may have further members that aren't given here. A pair of members is compared in the methods that have both. The methods disagree on it if two put it in opposite orders, each by more than any stated margin, and it's otherwise too close to tell if one is within that margin. Signs are counted likewise. A percentage is null where the mean size is within the margin. Agreement between methods doesn't show that they're right.", "quantities": [{"quantity": "the static solution energy from the guest's element, with the removed atom going to its own pure element, in eV", "methods_and_checks": ["The guest's element is taken as Cl₂ gas. Calculated in VASP, in an ideal crystal, at r²SCAN's structures, which began from learned potentials' searches. The other methods are single points. We found no sound measurement for this sort of guest and host, so these values are unchecked."], "members": [{"member": "TiB₂ (B site)", "r²SCAN": 8.85, "r²SCAN+rVV10": 8.68, "PBEsol": 8.14, "RPBE": 8.89}, {"member": "TiB₂ (Ti site)", "r²SCAN": 10.46, "r²SCAN+rVV10": 10.33, "PBEsol": 10.04, "RPBE": 10.23}, {"member": "ZrB₂ (B site)", "r²SCAN": 7.86, "r²SCAN+rVV10": 7.69, "PBEsol": 7.33, "RPBE": 7.99}, {"member": "ZrB₂ (Zr site)", "r²SCAN": 9.05, "r²SCAN+rVV10": 8.95, "PBEsol": 8.89, "RPBE": 9.03}, {"member": "NbB₂ (B site)", "note": "Its own record lists a doubt.", "r²SCAN": 8.09, "r²SCAN+rVV10": 7.97, "PBEsol": 7.99, "RPBE": 8.24}, {"member": "NbB₂ (Nb site)", "note": "Its own record lists a doubt.", "r²SCAN": 7.58, "r²SCAN+rVV10": 7.44, "PBEsol": 7.39, "RPBE": 7.62}, {"member": "MoP (Mo site)", "r²SCAN": 5.11, "r²SCAN+rVV10": 5.02, "PBEsol": 4.94, "RPBE": 5.25}, {"member": "MoP (P site)", "r²SCAN": 3.04, "r²SCAN+rVV10": 2.91, "PBEsol": 3.06, "RPBE": 3.45}, {"member": "RuO₂ (O site)", "note": "Its own record lists a doubt.", "r²SCAN": 2.73, "r²SCAN+rVV10": 2.7, "PBEsol": 2.74, "RPBE": 2.65}, {"member": "RuO₂ (Ru site)", "note": "Its own record lists a doubt.", "r²SCAN": 5.74, "r²SCAN+rVV10": 5.61, "PBEsol": 4.81, "RPBE": 5.11}, {"member": "HfB₂ (B site)", "r²SCAN": 9.09, "r²SCAN+rVV10": 8.95, "PBEsol": 8.59, "RPBE": 9.04}, {"member": "HfB₂ (Hf site)", "r²SCAN": 9.43, "r²SCAN+rVV10": 9.34, "PBEsol": 9.12, "RPBE": 9.2}, {"member": "TaB₂ (B site)", "note": "Its own record lists a doubt.", "r²SCAN": 8.14, "r²SCAN+rVV10": 8.01, "PBEsol": 8.09, "RPBE": 8.21}, {"member": "TaB₂ (Ta site)", "note": "Its own record lists a doubt.", "r²SCAN": 6.9, "r²SCAN+rVV10": 6.76, "PBEsol": 6.71, "RPBE": 6.83}, {"member": "IrO₂ (Ir site)", "r²SCAN": 6.13, "r²SCAN+rVV10": 5.97, "PBEsol": 4.99, "RPBE": 5.2}, {"member": "IrO₂ (O site)", "r²SCAN": 3.07, "r²SCAN+rVV10": 3.03, "PBEsol": 3.11, "RPBE": 3.01}], "agreement": {"margin": 0.03, "all methods": {"on_each_member's_sign": {"agree": 16, "disagree": 0}, "on_each_pair's_order": {"agree": 114, "disagree": 5, "too_close_to_tell": 1}}, "r²SCAN+rVV10 against r²SCAN": {"on_each_member's_sign": {"agree": 16, "disagree": 0}, "on_each_pair's_order": {"agree": 118, "disagree": 0, "too_close_to_tell": 2}, "mean_difference": -0.119, "mean_absolute_difference_as_percent_of_the_mean_size": 1.7, "mean_absolute_difference_in_changes_between_members_as_percent_of_their_mean_size": 1.6}, "PBEsol against r²SCAN": {"on_each_member's_sign": {"agree": 16, "disagree": 0}, "on_each_pair's_order": {"agree": 116, "disagree": 3, "too_close_to_tell": 1}, "mean_difference": -0.333, "mean_absolute_difference_as_percent_of_the_mean_size": 4.9, "mean_absolute_difference_in_changes_between_members_as_percent_of_their_mean_size": 13.9}, "RPBE against r²SCAN": {"on_each_member's_sign": {"agree": 16, "disagree": 0}, "on_each_pair's_order": {"agree": 115, "disagree": 2, "too_close_to_tell": 3}, "mean_difference": -0.0825, "mean_absolute_difference_as_percent_of_the_mean_size": 2.9, "mean_absolute_difference_in_changes_between_members_as_percent_of_their_mean_size": 11.7}}}, {"quantity": "the static binding energy of an interstitial guest to the vacancy, positive where they attract, in eV", "methods_and_checks": ["Calculated in VASP, in an ideal crystal, at r²SCAN's structures, which began from learned potentials' searches. The other methods are single points. We found no sound measurement for this sort of guest and host, so these values are unchecked."], "members": [{"member": "TiB₂ (B site)", "r²SCAN": 6.43, "r²SCAN+rVV10": 6.49, "PBEsol": 6.71, "RPBE": 6.04}, {"member": "TiB₂ (Ti site)", "r²SCAN": 6.76, "r²SCAN+rVV10": 6.86, "PBEsol": 7.05, "RPBE": 6.54}, {"member": "ZrB₂ (B site)", "r²SCAN": 6.37, "r²SCAN+rVV10": 6.48, "PBEsol": 6.78, "RPBE": 6.17}, {"member": "ZrB₂ (Zr site)", "r²SCAN": 7.18, "r²SCAN+rVV10": 7.33, "PBEsol": 7.56, "RPBE": 7.05}, {"member": "NbB₂ (B site)", "note": "Its own record lists a doubt.", "r²SCAN": 3.36, "r²SCAN+rVV10": 3.38, "PBEsol": 3.42, "RPBE": 3.23}, {"member": "NbB₂ (Nb site)", "note": "Its own record lists a doubt.", "r²SCAN": 5.04, "r²SCAN+rVV10": 5.18, "PBEsol": 5.51, "RPBE": 4.99}, {"member": "MoP (Mo site)", "r²SCAN": 3.61, "r²SCAN+rVV10": 3.69, "PBEsol": 3.71, "RPBE": 3.46}, {"member": "MoP (P site)", "r²SCAN": 6.57, "r²SCAN+rVV10": 6.7, "PBEsol": 6.38, "RPBE": 5.94}, {"member": "RuO₂ (O site)", "note": "Its own record lists a doubt.", "r²SCAN": 6.41, "r²SCAN+rVV10": 6.47, "PBEsol": 6.16, "RPBE": 5.83}, {"member": "RuO₂ (Ru site)", "note": "Its own record lists a doubt.", "r²SCAN": 3.23, "r²SCAN+rVV10": 3.38, "PBEsol": 3.23, "RPBE": 2.53}, {"member": "HfB₂ (B site)", "r²SCAN": 6.12, "r²SCAN+rVV10": 6.21, "PBEsol": 6.32, "RPBE": 5.82}, {"member": "HfB₂ (Hf site)", "r²SCAN": 7.57, "r²SCAN+rVV10": 7.73, "PBEsol": 7.85, "RPBE": 7.31}, {"member": "TaB₂ (B site)", "note": "Its own record lists a doubt.", "r²SCAN": 2.44, "r²SCAN+rVV10": 2.45, "PBEsol": 2.52, "RPBE": 2.32}, {"member": "TaB₂ (Ta site)", "note": "Its own record lists a doubt.", "r²SCAN": 4.35, "r²SCAN+rVV10": 4.48, "PBEsol": 4.92, "RPBE": 4.33}, {"member": "IrO₂ (Ir site)", "r²SCAN": 3.91, "r²SCAN+rVV10": 4.01, "PBEsol": 4.08, "RPBE": 3.3}, {"member": "IrO₂ (O site)", "r²SCAN": 6.67, "r²SCAN+rVV10": 6.67, "PBEsol": 6.41, "RPBE": 6.1}], "agreement": {"margin": 0.03, "all methods": {"on_each_member's_sign": {"agree": 16, "disagree": 0}, "on_each_pair's_order": {"agree": 109, "disagree": 8, "too_close_to_tell": 3}}, "r²SCAN+rVV10 against r²SCAN": {"on_each_member's_sign": {"agree": 16, "disagree": 0}, "on_each_pair's_order": {"agree": 115, "disagree": 0, "too_close_to_tell": 5}, "mean_difference": 0.0931, "mean_absolute_difference_as_percent_of_the_mean_size": 1.7, "mean_absolute_difference_in_changes_between_members_as_percent_of_their_mean_size": 3.2}, "PBEsol against r²SCAN": {"on_each_member's_sign": {"agree": 16, "disagree": 0}, "on_each_pair's_order": {"agree": 111, "disagree": 7, "too_close_to_tell": 2}, "mean_difference": 0.162, "mean_absolute_difference_as_percent_of_the_mean_size": 4.6, "mean_absolute_difference_in_changes_between_members_as_percent_of_their_mean_size": 15.4}, "RPBE against r²SCAN": {"on_each_member's_sign": {"agree": 16, "disagree": 0}, "on_each_pair's_order": {"agree": 112, "disagree": 6, "too_close_to_tell": 2}, "mean_difference": -0.316, "mean_absolute_difference_as_percent_of_the_mean_size": 5.9, "mean_absolute_difference_in_changes_between_members_as_percent_of_their_mean_size": 14.0}}}]}